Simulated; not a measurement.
{"material": "I4₁md NbAs(001) on Fm-3m CaO(100)", "family": "metals on semiconductors and insulators", "design": {"substrate": "CaO", "film": "NbAs", "fit": 1}, "method": "One abrupt interface between two stoichiometric slabs in vacuum, at 0 K, with the film strained to the substrate. The bulk runs that line the slabs up are on that build too, but HSE06's edges are from an earlier one, and keep the places that they have there against the middle of r²SCAN+rVV10's gap. Indices are on the axes of each space group's standard setting. Each crystal was relaxed beforehand in r²SCAN+rVV10 in VASP. The learned potential PET-MAD ranked its faces and endings, and with D3 chose the arrangement, and but for magnetic metals and some other magnets set the film's thinning and inner displacements and each slab's far face, which DFT holds as they are. On earlier builds of our DFT code (PAW, 480 eV, dipole correction), r²SCAN+rVV10 first relaxed up to 6 Å on each side of the interface, and the same atoms of each slab alone, for up to three pairs of endings. The reported pair is the one that then had the highest work of separation less the cost of its two cuts, which is the potential's less what the bare slabs gain in DFT. The (001) of NbAs is cut with its metal outermost. Wherever its bare slab's outer plane isn't yet wholly of As, the method starts that slab again with its outer bilayer slid and turned over, so that each Nb lies over an atom of As in the next bilayer, and each As over one of Nb. The film is then joined to the substrate again. PET-MAD, with D3, tries 48 placings of the two relaxed slabs as rigid bodies, and r²SCAN+rVV10 relaxes the best. That cell ends 0.15 J/m² above the first, so the first is reported. In the reported joined cell, NbAs's outer plane is still wholly of Nb. The other bare slab is the search's own, and may not be its lowest. Band edges are those of the unstrained bulk crystals in HSE06, plus any spin–orbit shift, lined up by the atoms' potentials in each slab's middle, and followed to the interface along any field there.", "check_against_measurements": {"summary": "The barriers were compared with published measurements on 249 pairs, whatever face was measured and with a pair's two barriers related by its measured gap, and were 0.45 eV off for electrons and 0.53 for holes (root mean square), with the largest misses on wide gaps. Their differences between two substrates under one metal beat predicting none, though for electrons only narrowly without the gaps of over 5 eV, but those between two metals on one substrate didn't: they were 0.44 eV off against 0.38, though 70% of those measured at 0.2 eV or more had the right sign. The works were compared with those of 62 pairs, mostly from liquid drops on ceramics or glass and then raised by 28% (the median by which the solid metals' calculated surface energies exceed their liquids' measured surface tensions), and were 0.76 J/m² too high on average, most of all on nitrides, SiC and diamond, and their differences were worse than predicting none (1.04 against 0.54 J/m²). The dipole is unchecked. Where two metals' barriers were calculated to differ by 0.65 eV or more, the measured difference was typically a third of that, so a ranking of metals is the calculation's, and may not hold in real contacts. The 25 electron barriers that were calculated at 0.6 eV or less, with 1.5 eV or more for holes, were 0.5 eV too low on average. About a fifth of the library was added after this comparison: most of its magnets, ordered alloys and semimetals, every crystal of over 24 atoms, and those with Pr, Nd or a noble gas. Eleven electron barriers with those metals, seven of them Cr's, were then 0.77 eV off, or 0.43 without Cr on BN, which was 2.2 eV too low. Three more were stopped unfinished.", "properties": {"electron barrier": {"bar": "missed, with an error in a change of substrate of 0.63 eV, against a bar of 0.40 and 1.31 for predicting no change", "least_change_taken_as_resolved": "0.65 eV"}, "hole barrier": {"bar": "missed, with an error in a change of substrate of 0.80 eV, against a bar of 0.40 and 1.71 for predicting no change", "least_change_taken_as_resolved": "0.8 eV"}}, "failed": {"a barrier's change between two metals on one substrate": "an error of 0.44 eV, against a bar of 0.40 and 0.38 for predicting no change", "work of separation": "an error in a change of 1.04 J/m², against a bar of 0.45 and 0.54 for predicting no change"}}, "known_limit": "Against measurements of liquid metals on crystals with a gap, this method's works of separation did worse than predicting no change. They are those of ideal, clean faces, and can be many times the measured ones, above all on diamond, SiC and nitrides. Our DFT code often warns that a k-mesh, which is shifted off Γ, lacks the crystal's symmetry. For 107 bulk crystals with that warning, the HSE06 gaps were within 0.1 eV of VASP's. Its effect on the slabs is untested.", "warnings": ["Nothing tests how far the two crystals would react in time, or whether this interface could be grown. Other faces, endings or oxygen contents can give very different values."], "caution": "Some of these results are doubtful; see the notes after them.", "substrate": {"formula": "CaO", "space_group": "Fm-3m", "lattice_lengths_A": [4.793, 4.793, 4.793], "face": "(100)", "cells_in_the_ending": 1, "outer_planes_before_relaxing": "CaO, CaO at 2.4 Å", "on_the_relaxed_bare_face": "each element's outermost atom lies at a depth of 0.0 Å for Ca and 0.0 Å for O", "hse06_gap_eV": 5.31, "r2scan_rvv10_gap_without_spin_orbit_coupling_eV": 4.16, "spin_orbit_coupling_included": false, "bare_ionisation_energy_eV": 5.17, "bare_electron_affinity_eV": -0.14}, "film": {"formula": "NbAs", "space_group": "I4_1md", "lattice_lengths_A": [3.454, 3.454, 11.718], "face": "(001)", "cells_in_the_ending": 1, "outer_planes_before_relaxing": "Nb, As at 1.0 Å, Nb at 2.9 Å", "on_the_relaxed_bare_face": "each element's outermost atom lies at a depth of 0.0 Å for As and 1.0 Å for Nb", "note": "The lattice lengths are the unstrained crystal's, and the bare levels the strained film's.", "bare_work_function_eV": 4.43}, "fit": "1 cell of NbAs(001) on 1 of CaO(100), with [100] along [011], in 11.5 Å² and 24 atoms; the film is strained by −1.9% and −1.9% in the plane and +2.1% along its normal", "values": {"electron_barrier_eV": null, "hole_barrier_eV": null, "work_of_separation_J_per_m2": 0.6, "shortest_distance_across_A": null, "interface_dipole_eV": null}, "standard_errors": {}, "definitions": {"electron_barrier_eV": "The substrate's conduction edge less the Fermi level.", "hole_barrier_eV": "The Fermi level less the substrate's valence edge.", "work_of_separation_J_per_m2": "The energy to part the interface into two relaxed slabs, with the film still strained.", "shortest_distance_across_A": "The shortest distance between an atom of the substrate and one of the film.", "interface_dipole_eV": "How far joining raises the film's levels against the substrate's, from where a common vacuum level puts them."}, "search": ["the learned potential PET-MAD, with D3's dispersion, relaxed 32 placings, and has a work of separation of 3.04 J/m² for this one, against its own bare slabs", "CaO ends, before relaxing and in one cell of its face, in CaO, CaO at 2.4 Å", "NbAs ends, before relaxing and in one cell of its face, in Nb, As at 1.0 Å, Nb at 2.9 Å"], "other_endings": [], "bonding": null, "structure": {"cell_A": [[3.389, 0.0, 0.0], [0.0, 3.389, 0.0], [0.0, 0.0, 43.2]], "symbols": "Ca O Ca O Ca O Ca O Ca O Ca O Ca O Ca O As Nb As Nb As Nb As Nb", "substrate_atoms": 16, "positions_from_the_learned_potential_A": [[1.7, 1.69, 7.25], [3.39, 3.39, 7.28], [0.0, 3.39, 9.62], [1.69, 1.69, 9.63], [1.69, 1.69, 12.01], [0.0, 3.39, 12.01], [0.0, 3.39, 14.4], [1.69, 1.69, 14.4], [1.69, 1.69, 16.8], [0.0, 3.39, 16.8], [0.0, 3.39, 19.2], [1.69, 1.69, 19.2], [1.7, 1.7, 21.56], [3.39, 0.0, 21.6], [0.0, 0.0, 23.96], [1.7, 1.7, 23.96], [1.7, 3.38, 35.95], [0.01, 1.69, 34.98], [1.7, 1.69, 32.98], [0.0, 3.39, 31.97], [3.39, 1.69, 30.01], [1.69, 3.39, 29.0], [3.39, 3.39, 27.05], [1.7, 1.69, 26.15]], "relaxed_positions_A": [[1.7, 1.69, 7.25], [3.39, 3.39, 7.28], [0.0, 3.39, 9.62], [1.69, 1.69, 9.63], [1.69, 1.69, 12.01], [0.0, 3.39, 12.01], [0.0, 3.39, 14.4], [1.69, 1.69, 14.4], [1.69, 1.69, 16.8], [0.0, 3.39, 16.8], [0.0, 3.39, 19.2], [1.69, 1.69, 19.2], [1.69, 1.69, 21.58], [3.39, -0.0, 21.58], [0.0, 0.0, 23.97], [1.69, 1.69, 23.96], [1.69, 3.38, 35.99], [0.0, 1.69, 35.02], [1.69, 1.69, 33.02], [0.0, 3.39, 32.01], [3.39, 1.69, 30.03], [1.69, 3.39, 29.04], [3.39, 3.39, 27.03], [1.69, 1.69, 26.15]], "largest_force_eV_per_A": 0.031}, "notes_on_the_results": {"warnings": ["Alone, the slab of NbAs has rearranged, moving an atom of Nb by 2.1 Å. Its bare levels are that slab's, and the work is measured against it.", "The new slab is one more start, and not a search of the face's reconstructions, and the second joined cell is one more placing. A lower joined cell would have a higher work, and could have another line-up and dipole. The comparison with measurements had each search's own bare slabs and joined cell, so it doesn't test a work that is found this way.", "The two joined cells are within 0.15 J/m² of each other, so either may form."], "why_null": "Values of electron_barrier_eV, hole_barrier_eV, shortest_distance_across_A, interface_dipole_eV and bonding that aren't known to be sound are left out."}, "run_times": ["structure search with the learned potential PET-MAD and D3 (24 atoms): 77 s on 16 vCPUs (AMD EPYC).", "r²SCAN+rVV10 potentials and edges of a bulk crystal in our DFT code (2 atoms): 4 s on 16 vCPUs (AMD EPYC).", "HSE06 band edges of a bulk crystal in our DFT code (2 atoms): 9 s on 16 vCPUs (AMD EPYC).", "r²SCAN+rVV10 relaxation of a slab in our DFT code, 3 runs (8 to 24 atoms): 24 to 105 s each on 16 vCPUs (Intel Xeon).", "r²SCAN+rVV10 single point of a slab in our DFT code, 3 runs (8 to 24 atoms): 12 to 180 s each on 16 vCPUs (AMD EPYC, Intel Xeon).", "r²SCAN+rVV10 single point of a slab in our DFT code, 5 runs (8 to 24 atoms): 11 to 145 s each on 8 vCPUs (AMD EPYC, Intel Xeon).", "potentials and band edges of a bulk crystal in our DFT code, in r²SCAN+rVV10 (2 atoms): 6 s on 16 vCPUs (AMD EPYC).", "r²SCAN+rVV10 relaxation of a slab in our DFT code, 2 runs (8 to 24 atoms): 24 to 55 s each on 8 vCPUs (AMD EPYC).", "search of a film's placings with the learned potential PET-MAD and D3 (24 atoms): 43 s on 16 vCPUs (AMD EPYC).", "HSE06 band edges of CaO, at listed points and over the zone, in our DFT code (2 atoms): 11 s on 16 vCPUs (AMD EPYC)."]}